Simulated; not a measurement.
{"series": "Substitutes for Ag, and its vacancy, at the 1/2⟨110⟩ edge dislocation in Ag", "what_changes": "the defect", "about": "These values are gathered from the members' own records, and the series may have further members that aren't given here. A pair of members is compared in the methods that have both. The methods disagree on it if two put it in opposite orders, each by more than any stated margin, and it's otherwise too close to tell if one is within that margin. Signs are counted likewise. A percentage is null where the mean size is within the margin. Agreement between methods doesn't show that they're right.", "quantities": [{"quantity": "the binding energy at the best place found, in eV (positive for attraction)", "methods_and_checks": ["Plane-wave PAW DFT, on periodic arrays of dislocations 1 to 4 nm apart. PBEsol relaxed the structures, or RPBE those of Fe, Co and Ni, and the other methods are single points. This kind of calculation narrowly missed its check against measurements. r²SCAN gave 9 of 13 bindings within a factor of 1.5 (median error 18%), while H in Al, N in Fe, O in Ta and Ag in Al were 36 to 70% too weak. Differences between like cases had 13 of 16 signs right, but a median error of 53%, where 50% was allowed. That covers only the hosts Al, Fe, Ni, Cu, Ag, Ta and W."], "members": [{"member": "vacancy", "RPBE": 0.17}, {"member": "Mg", "PBEsol": 0.06, "r²SCAN": 0.05, "RPBE": 0.04}, {"member": "Al", "PBEsol": 0.11, "r²SCAN": 0.13, "RPBE": 0.14}, {"member": "Si"}, {"member": "P"}, {"member": "S", "RPBE": 0.17}, {"member": "Ar", "PBEsol": 0.5}, {"member": "Sc", "PBEsol": 0.11, "r²SCAN": 0.11, "RPBE": 0.06}, {"member": "Ti", "note": "Its record lists doubts.", "PBEsol": 0.0, "r²SCAN": -0.02, "RPBE": -0.01}, {"member": "V", "note": "Its record lists doubts.", "PBEsol": -0.02, "r²SCAN": -0.03, "RPBE": -0.03}, {"member": "Cr", "note": "Its record lists doubts.", "PBEsol": 0.0, "r²SCAN": -0.01, "RPBE": -0.01}, {"member": "Mn", "note": "Its record lists doubts.", "PBEsol": 0.01, "r²SCAN": -0.01, "RPBE": 0.0}, {"member": "Fe", "PBEsol": 0.07, "r²SCAN": 0.05, "RPBE": 0.05}, {"member": "Co", "PBEsol": 0.12, "r²SCAN": 0.06, "RPBE": 0.06}, {"member": "Ni", "PBEsol": 0.17, "r²SCAN": 0.16, "RPBE": 0.13}, {"member": "Cu", "PBEsol": 0.16, "r²SCAN": 0.15, "RPBE": 0.13}, {"member": "Zn", "PBEsol": 0.13, "r²SCAN": 0.14, "RPBE": 0.12}, {"member": "Ga", "PBEsol": 0.13, "r²SCAN": 0.15, "RPBE": 0.12}, {"member": "Zr", "PBEsol": 0.12, "r²SCAN": 0.1, "RPBE": 0.03}, {"member": "Nb", "note": "Its record lists doubts.", "PBEsol": -0.02, "r²SCAN": -0.03, "RPBE": -0.03}, {"member": "Mo", "note": "Its record lists doubts.", "PBEsol": -0.02, "r²SCAN": -0.06, "RPBE": -0.05}, {"member": "Ru", "note": "Its record lists doubts.", "PBEsol": 0.04, "r²SCAN": -0.03, "RPBE": 0.0}, {"member": "Rh", "PBEsol": 0.06, "r²SCAN": 0.04, "RPBE": 0.03}, {"member": "Pd", "PBEsol": 0.05, "r²SCAN": 0.03, "RPBE": 0.03}, {"member": "In", "PBEsol": 0.11, "r²SCAN": 0.12, "RPBE": 0.11}, {"member": "Sn", "PBEsol": 0.15, "r²SCAN": 0.16, "RPBE": 0.14}, {"member": "Sb", "RPBE": 0.17}, {"member": "Hf", "PBEsol": 0.06, "r²SCAN": 0.05, "RPBE": 0.0}, {"member": "Ta", "note": "Its record lists doubts.", "PBEsol": -0.02, "r²SCAN": -0.01, "RPBE": -0.01}, {"member": "W", "note": "Its record lists doubts.", "PBEsol": -0.01, "r²SCAN": -0.02, "RPBE": -0.02}, {"member": "Re", "note": "Its record lists doubts.", "PBEsol": 0.01, "r²SCAN": -0.03, "RPBE": -0.03}, {"member": "Os", "PBEsol": 0.03, "r²SCAN": 0.0, "RPBE": 0.01}, {"member": "Ir", "PBEsol": 0.05, "r²SCAN": 0.03, "RPBE": 0.03}, {"member": "Pt", "PBEsol": 0.04, "r²SCAN": 0.02, "RPBE": 0.03}, {"member": "Au", "note": "Its record lists doubts.", "PBEsol": 0.01, "r²SCAN": 0.02, "RPBE": 0.02}, {"member": "Bi", "RPBE": 0.3}]}]}